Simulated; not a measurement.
{"material": "amorphous Mg₄₈Si₃₇Ta₁₅ oxide", "family": "silicate, aluminate and oxynitride glasses", "design": {"Al": 0, "Mg": 48, "Sr": 0, "La": 0, "Y": 0, "Sc": 0, "Ta": 15, "Ti": 0, "nitrogen": 0}, "nominal_atomic_percent": {"Mg": 18.5, "Si": 14.26, "Ta": 5.78, "O": 61.46}, "method": "One small cell of this glass, which a learned potential quenched from the melt. r²SCAN in the DFT code relaxed the atoms without spin, in a cell whose volume the potential had set, and HSE06 was run on the result. A gap lies between a cell's highest filled and lowest empty levels at Γ, so tail and defect states count. The formation energy is from the elements' crystals and O₂ and N₂ molecules, with no correction. The quench is many orders of magnitude faster than any real melt's, and the glass has no hydrogen or pores, so a deposited film may be denser or lighter. This composition may crystallise or unmix when it is really melted.", "check_against_measurements": "None of these values has been checked against measurements.", "atoms_in_the_cell": {"Mg": 15, "O": 49, "Si": 12, "Ta": 4}, "shows_crystalline_order": false, "formation_energy_ev_per_atom": -2.925, "r2scan_gap_ev": 4.479, "hse06_gap_ev": 5.608, "relaxation": {"converged": true, "steps": 6, "energy_change_ev": -0.123, "largest_force_left_ev_per_angstrom": 0.033}, "structure_from_the_learned_potential": {"cubic_cell_side_angstrom": 10.065, "positions_angstrom": {"Mg": [[7.706, 7.894, 3.967], [0.549, 6.375, 1.384], [7.534, 1.244, 9.558], [8.621, 9.667, 6.93], [2.362, 4.124, 0.399], [8.21, 4.434, 3.328], [0.05, 5.074, 8.159], [1.014, 2.445, 3.16], [2.539, 10.013, 1.661], [8.396, 2.608, 6.847], [5.048, 9.71, 2.906], [2.908, 7.387, 3.648], [2.9, 0.224, 5.229], [1.904, 9.701, 8.591], [5.33, 2.477, 4.641]], "O": [[4.139, 3.202, 10.054], [7.766, 7.4, 0.807], [5.318, 8.902, 7.302], [2.335, 3.738, 2.357], [0.154, 8.37, 1.334], [6.255, 6.293, 7.341], [3.545, 6.899, 5.401], [0.585, 2.912, 7.128], [0.746, 4.562, 4.81], [4.71, 1.002, 5.841], [8.303, 4.54, 7.426], [7.248, 3.064, 4.884], [3.19, 9.307, 3.471], [1.669, 1.414, 9.178], [4.88, 3.276, 2.601], [0.807, 0.735, 2.128], [8.625, 10.045, 0.589], [8.749, 6.174, 4.171], [1.924, 1.992, 4.928], [9.034, 1.984, 8.685], [4.706, 1.246, 8.429], [6.295, 0.904, 3.665], [8.697, 9.661, 3.229], [4.224, 0.95, 1.587], [0.734, 3.825, 9.53], [1.181, 6.614, 3.256], [5.818, 3.698, 7.945], [9.113, 2.624, 3.052], [3.353, 7.045, 8.431], [3.318, 3.239, 7.429], [3.698, 3.934, 4.746], [2.347, 9.118, 6.767], [6.541, 5.529, 2.095], [5.843, 7.882, 3.052], [7.02, 0.879, 7.464], [8.94, 1.03, 5.641], [2.693, 8.768, 0.144], [6.458, 2.178, 0.713], [4.73, 7.118, 0.729], [7.072, 5.175, 9.645], [9.015, 5.149, 1.572], [4.094, 5.815, 2.899], [2.35, 6.078, 0.601], [7.589, 8.33, 8.391], [10.038, 9.232, 8.296], [7.452, 8.319, 5.862], [0.623, 7.155, 5.763], [9.912, 6.617, 9.341], [1.759, 5.312, 7.1]], "Si": [[3.649, 4.234, 3.148], [0.514, 2.416, 8.746], [5.34, 6.639, 2.157], [0.28, 6.137, 4.519], [6.59, 7.874, 7.163], [4.498, 2.868, 8.443], [3.259, 7.257, 10.037], [9.626, 9.799, 1.876], [6.886, 4.957, 8.059], [7.709, 5.789, 0.915], [4.984, 2.309, 1.222], [5.462, 0.468, 7.181]], "Ta": [[9.086, 8.259, 9.623], [8.062, 1.441, 4.059], [2.397, 7.174, 6.741], [2.033, 3.588, 6.005]]}}, "structure_relaxed_by_dft": {"cubic_cell_side_angstrom": 10.065, "positions_angstrom": {"Mg": [[7.717, 7.892, 3.981], [0.543, 6.368, 1.366], [7.562, 1.257, 9.586], [8.637, 9.674, 6.933], [2.351, 4.133, 0.394], [8.24, 4.419, 3.366], [0.023, 5.092, 8.159], [1.017, 2.438, 3.166], [2.548, 10.005, 1.644], [8.349, 2.595, 6.846], [5.063, 9.704, 2.93], [2.903, 7.384, 3.66], [2.866, 0.231, 5.233], [1.883, 9.71, 8.589], [5.343, 2.484, 4.639]], "O": [[4.12, 3.193, 10.048], [7.732, 7.389, 0.831], [5.31, 8.921, 7.269], [2.334, 3.743, 2.357], [0.152, 8.361, 1.307], [6.265, 6.323, 7.361], [3.56, 6.891, 5.416], [0.608, 2.898, 7.136], [0.744, 4.552, 4.794], [4.678, 1.015, 5.831], [8.281, 4.535, 7.389], [7.27, 3.055, 4.859], [3.196, 9.296, 3.468], [1.626, 1.399, 9.236], [4.882, 3.267, 2.595], [0.819, 0.705, 2.155], [8.636, 10.064, 0.608], [8.772, 6.18, 4.176], [1.908, 2.0, 4.923], [9.026, 1.995, 8.668], [4.723, 1.259, 8.429], [6.308, 0.905, 3.672], [8.699, 9.637, 3.234], [4.23, 0.942, 1.583], [0.715, 3.836, 9.527], [1.196, 6.584, 3.229], [5.801, 3.721, 7.944], [9.116, 2.601, 3.044], [3.399, 7.027, 8.42], [3.306, 3.222, 7.424], [3.705, 3.931, 4.745], [2.358, 9.11, 6.771], [6.529, 5.494, 2.085], [5.851, 7.857, 3.078], [7.01, 0.909, 7.407], [8.974, 1.034, 5.633], [2.685, 8.758, 0.13], [6.464, 2.191, 0.718], [4.723, 7.15, 0.759], [7.115, 5.166, 9.631], [9.007, 5.142, 1.597], [4.079, 5.815, 2.889], [2.344, 6.08, 0.575], [7.567, 8.387, 8.396], [10.025, 9.212, 8.304], [7.465, 8.325, 5.873], [0.688, 7.172, 5.712], [9.877, 6.623, 9.37], [1.736, 5.317, 7.1]], "Si": [[3.654, 4.227, 3.153], [0.508, 2.419, 8.764], [5.351, 6.626, 2.162], [0.301, 6.145, 4.504], [6.589, 7.903, 7.171], [4.492, 2.871, 8.44], [3.267, 7.255, 10.018], [9.633, 9.78, 1.886], [6.88, 4.968, 8.051], [7.707, 5.785, 0.924], [4.984, 2.31, 1.211], [5.452, 0.489, 7.158]], "Ta": [[9.062, 8.267, 9.637], [8.08, 1.428, 4.062], [2.416, 7.174, 6.744], [2.005, 3.602, 6.022]]}}, "run_times": ["a learned potential's quench at 7 K/ps in LAMMPS, 4 melts to a run, 4 runs (399 to 403 atoms): 4,121 to 4,213 s each on 4 vCPUs (AMD EPYC).", "a learned potential's quench of 6 small cells in LAMMPS (80 atoms): 203 s on 4 vCPUs (AMD EPYC).", "r²SCAN relaxation, 6 runs (77 to 84 atoms): 22 to 81 s each on 16 vCPUs (AMD EPYC, Intel Xeon).", "r²SCAN single point, 6 runs (77 to 84 atoms): 6 to 21 s each on 16 vCPUs (AMD EPYC, Intel Xeon).", "HSE06 single point, 6 runs (77 to 84 atoms): 12 to 44 s each on 16 vCPUs (AMD EPYC, Intel Xeon)."]}